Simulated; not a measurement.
{"series": "Adsorption of the compounds MH4 on bare rutile TiO₂(110)", "what_changes": "the central atom M", "about": "These values are gathered from the members' own records, and the series may have further members that aren't given here. A pair of members is compared in the methods that have both. The methods disagree on it if two put it in opposite orders, each by more than any stated margin, and it's otherwise too close to tell if one is within that margin. Signs are counted likewise. A percentage is null where the mean size is within the margin. Agreement between methods doesn't show that they're right.", "quantities": [{"quantity": "adsorption energy, in eV", "methods_and_checks": ["Plane-wave PAW DFT, with one adsorbate in a periodic slab's cell. A learned potential proposed the poses, r²SCAN+rVV10 relaxed the best, and the other functionals took its lowest structure, which they relaxed again on metals and left as it was elsewhere, so another form may be lower in them. Each value is for the lowest structure found in which the adsorbate stays whole, counted from the clean slab and the free adsorbate, and is negative for binding. A member that reacted in every start, or in effect in its lowest structure, is missing. Reactions weren't searched for and no barrier was calculated, so a member with no remark on a lower product may be only metastable too. Members can also differ in their cell, as each one's coverage shows, and unlike surfaces in their slab's thickness and in how fully they're ended."], "members": [{"member": "CH4", "note": "0.9 per nm²; C partly bonded to the surface's Ti at 3.02 Å", "r²SCAN+rVV10": -0.3, "rev-vdW-DF2": -0.23, "RPBE-D3": -0.3, "HSE06-D3": -0.33, "ωB97M-V": -0.32}, {"member": "SiH4", "note": "0.9 per nm²; H partly bonded to the surface's Ti at 2.39 Å; the search also met a lower product of a reaction, at -1.47 eV in r²SCAN+rVV10; that product may have a partly filled band, so its energy may depend more than usual on the coverage; its class is unchecked against measurements; its own record has a doubt", "r²SCAN+rVV10": -0.48, "rev-vdW-DF2": -0.4, "RPBE-D3": -0.44, "HSE06-D3": -0.57, "ωB97M-V": -0.51}, {"member": "GeH4", "note": "0.9 per nm²; H partly bonded to the surface's Ti at 2.41 Å; the search also met a lower product of a reaction, at -0.78 eV in r²SCAN+rVV10; that product may have a partly filled band, so its energy may depend more than usual on the coverage; its class is unchecked against measurements; its own record has a doubt", "r²SCAN+rVV10": -0.48, "rev-vdW-DF2": -0.39, "RPBE-D3": -0.47, "HSE06-D3": -0.58, "ωB97M-V": -0.51}], "agreement": {"margin": 0.05, "all methods": {"on_each_member's_sign": {"agree": 3, "disagree": 0}, "on_each_pair's_order": {"agree": 2, "disagree": 0, "too_close_to_tell": 1}}, "rev-vdW-DF2 against r²SCAN+rVV10": {"on_each_member's_sign": {"agree": 3, "disagree": 0}, "on_each_pair's_order": {"agree": 2, "disagree": 0, "too_close_to_tell": 1}, "mean_difference": 0.08, "mean_absolute_difference_as_percent_of_the_mean_size": 19.0, "mean_absolute_difference_in_changes_between_members_as_percent_of_their_mean_size": 11.1}, "RPBE-D3 against r²SCAN+rVV10": {"on_each_member's_sign": {"agree": 3, "disagree": 0}, "on_each_pair's_order": {"agree": 2, "disagree": 0, "too_close_to_tell": 1}, "mean_difference": 0.0167, "mean_absolute_difference_as_percent_of_the_mean_size": 4.0, "mean_absolute_difference_in_changes_between_members_as_percent_of_their_mean_size": 22.2}, "HSE06-D3 against r²SCAN+rVV10": {"on_each_member's_sign": {"agree": 3, "disagree": 0}, "on_each_pair's_order": {"agree": 2, "disagree": 0, "too_close_to_tell": 1}, "mean_difference": -0.0733, "mean_absolute_difference_as_percent_of_the_mean_size": 17.5, "mean_absolute_difference_in_changes_between_members_as_percent_of_their_mean_size": 38.9}, "ωB97M-V against r²SCAN+rVV10": {"on_each_member's_sign": {"agree": 3, "disagree": 0}, "on_each_pair's_order": {"agree": 2, "disagree": 0, "too_close_to_tell": 1}, "mean_difference": -0.0267, "mean_absolute_difference_as_percent_of_the_mean_size": 6.3, "mean_absolute_difference_in_changes_between_members_as_percent_of_their_mean_size": 5.6}}}]}